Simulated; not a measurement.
{"formula": "Fr4Tl5As", "space_group": "I4", "property": "orbital make-up of the electronic states", "method": {"name": "r²SCAN, with Löwdin's projections of the states", "program": "our DFT code", "known_error": "In our tests on 61 crystals, our DFT code and VASP agreed within 0.05 eV on a centre and 1 point on a share nine times in ten, but another choice of orbitals often changes a share by 10 to 60% of itself, and typically moves a centre by 0.1 eV, or by 0.3 for an early metal's d and 0.7 for a metal's p."}, "notes": ["Our DFT code projects the states on free atoms' orbitals, made orthogonal by Löwdin's method, and our own script averages over energy, so counts and shares are approximate.", "A shell's centre is the mean energy of the middle 80% of its filled states, over all its element's atoms, and its marks are the means around their 10% and 90% points. Its count includes its share of the bonds, so a formally empty shell has one too.", "Energies are from the valence-band top, and states are counted down to −17 eV. A shell may have gaps between its marks, so its centre is a mean and needn't be a level. Weight in a distant band can pull a mark far out, and the centre too.", "The shares of the highest filled and the lowest empty state are means over any states that are degenerate with them. Those within 0.3 eV can differ, since a flatter band nearby can outweigh that state.", "The rest of the states lies in shells that aren't named, such as most elements' outer s, or in no orbital, as between the atoms. Most metals' empty p shells aren't projected on, so their neighbours' counts and shares take in part of that weight.", "These states are calculated without spin–orbit coupling, which would split Tl 6p.", "The remaining notes are on the crystal's structure and ground state.", "Nearly all the compounds of Fr from which the hull is built are copies of like elements' compounds, so a missing competing phase is likelier than usual.", "With spin–orbit coupling a gap in r²SCAN is usually too narrow, so it needn't be nearer the real one than the gap without."], "caution": "The crystal's structure or ground state is in some doubt; see the notes after the results.", "structure": {"cell": {"a": 11.187, "c": 7.922}, "sites": [["Fr", "8c", 0.0586, 0.2846, 0], ["Tl", "2a", 0, 0, 0.7104], ["Tl", "8c", 0.0726, 0.2102, 0.4894], ["As", "2a", 0, 0, 0.3047]], "relaxed_in": "r²SCAN", "starting_structure": "a guess, made by putting other elements into another crystal's structure, with its cell estimated from like compounds, by learned potentials and a fit to DFT's volumes"}, "values": {"filled_shells": {"Tl 6s": {"electrons_per_atom": 1.6, "centre_eV": -5.67, "lower_mark_eV": -8.1, "upper_mark_eV": -3.4}, "Tl 6p": {"electrons_per_atom": 1.9, "centre_eV": -1.75, "lower_mark_eV": null, "upper_mark_eV": -0.1}, "As 4s": {"electrons_per_atom": 1.7, "centre_eV": -10.11, "lower_mark_eV": -12.4, "upper_mark_eV": -6.8}, "As 4p": {"electrons_per_atom": 3.7, "centre_eV": -2.11, "lower_mark_eV": -6.7, "upper_mark_eV": -1.5}}, "shares_within_0.3_eV_of_the_valence_band_top_percent": {"Tl 6p": 87, "Tl 6s": 3, "As 4p": 1, "the rest": 9}, "shares_within_0.3_eV_of_the_conduction_band_bottom_percent": {"Tl 6p": 66, "As 4p": 7, "Tl 6s": 7, "As 4s": 2, "the rest": 19}, "shares_of_the_highest_filled_state_percent": {"Tl 6p": 89, "Tl 6s": 4, "As 4p": 1, "the rest": 6}, "shares_of_the_lowest_empty_state_percent": {"Tl 6p": 64, "As 4p": 10, "Tl 6s": 6, "As 4s": 2, "the rest": 18}}, "ground_state": {"method": "r²SCAN", "program": "our DFT code", "energy_above_hull_meV_per_atom": 1, "magnetic_order": "none"}, "notes_on_the_results": {"notes": ["Part of Tl 6p lies far down, among the s bands, which pull its lower mark down to −8.4 eV, so that isn't given as a value.", "The remaining notes are on the crystal's structure and ground state.", "In r²SCAN, a gap as narrow as this crystal's is often half the real one, or less."]}, "run_times": {"this_property": ["Our DFT code, r²SCAN single point with density of states (10 atoms, 5×5×5 k-mesh, 9×9×9 k-mesh for the density of states): 79 s on 16 vCPUs (Intel Xeon)."]}}